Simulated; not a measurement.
{"series": "Diffusion of the Al vacancy along grain boundaries of NiAl (CsCl type)", "what_changes": "the boundary", "about": "These values are gathered from the members' own records, and the series may have further members that aren't given here. A pair of members is compared in the methods that have both. The methods disagree on it if two put it in opposite orders, each by more than any stated margin, and it's otherwise too close to tell if one is within that margin. Signs are counted likewise. A percentage is null where the mean size is within the margin. Agreement between methods doesn't show that they're right.", "quantities": [{"quantity": "migration barrier in the easiest direction, in eV", "methods_and_checks": ["r²SCAN forms and saddles in the DFT code, from a learned potential's search, with the other methods as single points on those structures, scaled to their own lattices. They're at 0 K, with one defect in a small periodic cell. Each migration barrier counts from the lowest state in its own cell, so a boundary that binds the mover can have a higher one than the crystal and still carry more. A migration barrier leaves out the cost of forming the defect. Antisites weren't sought beside a guest, while one of the host's own defects stands for any small group that was found with that atom less or more. Too few measurements could be compared to pass or fail our migration barriers in conducting compounds. The mean error of r²SCAN was 1.56 eV for 3 loosely measured activation energies of guests in films of TiN (205% of their size, with all of ours too high). Such measurements disagree widely, and a film may have open gaps between its grains."], "members": [{"member": "Σ3 (112)[1-10] symmetric tilt boundary", "note": "At the boundary its lowest form is Ni on Al and an empty site of Ni, which in r²SCAN is 0.25 eV under the lowest listed one with no antisite. In the perfect crystal its lowest form is Ni on Al and an empty site of Ni, which in r²SCAN is 0.48 eV under the lowest listed one with no antisite.", "r²SCAN": 1.65, "PBEsol": 1.56, "RPBE": 1.41}, {"member": "Σ3 (111)[1-10] symmetric tilt boundary", "note": "At the boundary its lowest form is Ni on Al and an empty site of Ni, which in r²SCAN is 0.53 eV under the lowest listed one with no antisite. In the perfect crystal its lowest form is Ni on Al and an empty site of Ni, which in r²SCAN is 0.48 eV under the lowest listed one with no antisite.", "r²SCAN": 1.69, "PBEsol": 1.76, "RPBE": 1.46}, {"member": "Σ7 (321)[-111] symmetric tilt boundary", "note": "At the boundary its lowest form is Ni on Al and an empty site of Ni, which in r²SCAN is 0.31 eV under the lowest listed one with no antisite. In the perfect crystal its lowest form is Ni on Al and an empty site of Ni, which in r²SCAN is 0.48 eV under the lowest listed one with no antisite.", "r²SCAN": 1.48, "PBEsol": 1.47, "RPBE": 1.27}, {"member": "Σ5 (210)[001] symmetric tilt boundary", "note": "At the boundary its lowest form is Ni on Al and an empty site of Ni, which in r²SCAN is 0.55 eV under the lowest listed one with no antisite. In the perfect crystal its lowest form is Ni on Al and an empty site of Ni, which in r²SCAN is 0.48 eV under the lowest listed one with no antisite.", "r²SCAN": 0.87, "PBEsol": 0.92, "RPBE": 0.81}, {"member": "Σ9 (221)[1-10] symmetric tilt boundary", "note": "At the boundary its lowest form is Ni on Al and an empty site of Ni, which in r²SCAN is 0.12 eV under the lowest listed one with no antisite. In the perfect crystal its lowest form is Ni on Al and an empty site of Ni, which in r²SCAN is 0.48 eV under the lowest listed one with no antisite.", "r²SCAN": 1.39, "PBEsol": 1.4, "RPBE": 1.23}, {"member": "Σ5 (310)[001] symmetric tilt boundary", "note": "At the boundary its lowest form is Ni on Al and an empty site of Ni, which in r²SCAN is 0.39 eV under the lowest listed one with no antisite. In the perfect crystal its lowest form is Ni on Al and an empty site of Ni, which in r²SCAN is 0.48 eV under the lowest listed one with no antisite. For the Al vacancy, at the boundary: in this narrow cell it can travel through its periodic image, by a closed row of displaced atoms or by leaving a part of itself behind, which is no lone defect's route. Such forms, and the hops whose proposed paths do so, were set aside. ", "r²SCAN": 1.16, "PBEsol": 1.15, "RPBE": 1.02}], "agreement": {"margin": 0.05, "all methods": {"on_each_member's_sign": {"agree": 6, "disagree": 0}, "on_each_pair's_order": {"agree": 13, "disagree": 0, "too_close_to_tell": 2}}, "PBEsol against r²SCAN": {"on_each_member's_sign": {"agree": 6, "disagree": 0}, "on_each_pair's_order": {"agree": 14, "disagree": 0, "too_close_to_tell": 1}, "mean_difference": 0.00333, "mean_absolute_difference_as_percent_of_the_mean_size": 2.9, "mean_absolute_difference_in_changes_between_members_as_percent_of_their_mean_size": 17.7}, "RPBE against r²SCAN": {"on_each_member's_sign": {"agree": 6, "disagree": 0}, "on_each_pair's_order": {"agree": 13, "disagree": 0, "too_close_to_tell": 2}, "mean_difference": -0.173, "mean_absolute_difference_as_percent_of_the_mean_size": 12.6, "mean_absolute_difference_in_changes_between_members_as_percent_of_their_mean_size": 21.6}}}, {"quantity": "segregation energy of the lowest state, in eV (negative where it's bound)", "methods_and_checks": ["r²SCAN forms and saddles in the DFT code, from a learned potential's search, with the other methods as single points on those structures, scaled to their own lattices. They're at 0 K, with one defect in a small periodic cell. Each migration barrier counts from the lowest state in its own cell, so a boundary that binds the mover can have a higher one than the crystal and still carry more. A migration barrier leaves out the cost of forming the defect. Antisites weren't sought beside a guest, while one of the host's own defects stands for any small group that was found with that atom less or more. Too few measurements could be compared to pass or fail our migration barriers in conducting compounds. The mean error of r²SCAN was 1.56 eV for 3 loosely measured activation energies of guests in films of TiN (205% of their size, with all of ours too high). Such measurements disagree widely, and a film may have open gaps between its grains. "], "members": [{"member": "Σ3 (112)[1-10] symmetric tilt boundary", "note": "At the boundary its lowest form is Ni on Al and an empty site of Ni, which in r²SCAN is 0.25 eV under the lowest listed one with no antisite. In the perfect crystal its lowest form is Ni on Al and an empty site of Ni, which in r²SCAN is 0.48 eV under the lowest listed one with no antisite.", "r²SCAN": -0.39, "PBEsol": -0.37, "RPBE": -0.34}, {"member": "Σ3 (111)[1-10] symmetric tilt boundary", "note": "At the boundary its lowest form is Ni on Al and an empty site of Ni, which in r²SCAN is 0.53 eV under the lowest listed one with no antisite. In the perfect crystal its lowest form is Ni on Al and an empty site of Ni, which in r²SCAN is 0.48 eV under the lowest listed one with no antisite.", "r²SCAN": -0.21, "PBEsol": -0.19, "RPBE": -0.17}, {"member": "Σ7 (321)[-111] symmetric tilt boundary", "note": "At the boundary its lowest form is Ni on Al and an empty site of Ni, which in r²SCAN is 0.31 eV under the lowest listed one with no antisite. In the perfect crystal its lowest form is Ni on Al and an empty site of Ni, which in r²SCAN is 0.48 eV under the lowest listed one with no antisite.", "r²SCAN": -0.54, "PBEsol": -0.5, "RPBE": -0.48}, {"member": "Σ5 (210)[001] symmetric tilt boundary", "note": "At the boundary its lowest form is Ni on Al and an empty site of Ni, which in r²SCAN is 0.55 eV under the lowest listed one with no antisite. In the perfect crystal its lowest form is Ni on Al and an empty site of Ni, which in r²SCAN is 0.48 eV under the lowest listed one with no antisite.", "r²SCAN": -0.36, "PBEsol": -0.27, "RPBE": -0.33}, {"member": "Σ9 (221)[1-10] symmetric tilt boundary", "note": "At the boundary its lowest form is Ni on Al and an empty site of Ni, which in r²SCAN is 0.12 eV under the lowest listed one with no antisite. In the perfect crystal its lowest form is Ni on Al and an empty site of Ni, which in r²SCAN is 0.48 eV under the lowest listed one with no antisite.", "r²SCAN": -0.3, "PBEsol": -0.28, "RPBE": -0.27}, {"member": "Σ5 (310)[001] symmetric tilt boundary", "note": "At the boundary its lowest form is Ni on Al and an empty site of Ni, which in r²SCAN is 0.39 eV under the lowest listed one with no antisite. In the perfect crystal its lowest form is Ni on Al and an empty site of Ni, which in r²SCAN is 0.48 eV under the lowest listed one with no antisite. For the Al vacancy, at the boundary: in this narrow cell it can travel through its periodic image, by a closed row of displaced atoms or by leaving a part of itself behind, which is no lone defect's route. Such forms, and the hops whose proposed paths do so, were set aside. ", "r²SCAN": -0.81, "PBEsol": -0.8, "RPBE": -0.73}], "agreement": {"margin": 0.05, "all methods": {"on_each_member's_sign": {"agree": 6, "disagree": 0}, "on_each_pair's_order": {"agree": 13, "disagree": 0, "too_close_to_tell": 2}}, "PBEsol against r²SCAN": {"on_each_member's_sign": {"agree": 6, "disagree": 0}, "on_each_pair's_order": {"agree": 13, "disagree": 0, "too_close_to_tell": 2}, "mean_difference": 0.0333, "mean_absolute_difference_as_percent_of_the_mean_size": 7.7, "mean_absolute_difference_in_changes_between_members_as_percent_of_their_mean_size": 12.3}, "RPBE against r²SCAN": {"on_each_member's_sign": {"agree": 6, "disagree": 0}, "on_each_pair's_order": {"agree": 14, "disagree": 0, "too_close_to_tell": 1}, "mean_difference": 0.0483, "mean_absolute_difference_as_percent_of_the_mean_size": 11.1, "mean_absolute_difference_in_changes_between_members_as_percent_of_their_mean_size": 9.3}}}, {"quantity": "migration barrier in the easiest direction less the perfect crystal's, in eV", "methods_and_checks": ["r²SCAN forms and saddles in the DFT code, from a learned potential's search, with the other methods as single points on those structures, scaled to their own lattices. They're at 0 K, with one defect in a small periodic cell. Each migration barrier counts from the lowest state in its own cell, so a boundary that binds the mover can have a higher one than the crystal and still carry more. A migration barrier leaves out the cost of forming the defect. Antisites weren't sought beside a guest, while one of the host's own defects stands for any small group that was found with that atom less or more. Too few measurements could be compared to pass or fail our migration barriers in conducting compounds. The mean error of r²SCAN was 1.56 eV for 3 loosely measured activation energies of guests in films of TiN (205% of their size, with all of ours too high). Such measurements disagree widely, and a film may have open gaps between its grains."], "members": [{"member": "Σ3 (112)[1-10] symmetric tilt boundary", "note": "At the boundary its lowest form is Ni on Al and an empty site of Ni, which in r²SCAN is 0.25 eV under the lowest listed one with no antisite. In the perfect crystal its lowest form is Ni on Al and an empty site of Ni, which in r²SCAN is 0.48 eV under the lowest listed one with no antisite.", "r²SCAN": -0.34, "PBEsol": -0.34, "RPBE": -0.24}, {"member": "Σ3 (111)[1-10] symmetric tilt boundary", "note": "At the boundary its lowest form is Ni on Al and an empty site of Ni, which in r²SCAN is 0.53 eV under the lowest listed one with no antisite. In the perfect crystal its lowest form is Ni on Al and an empty site of Ni, which in r²SCAN is 0.48 eV under the lowest listed one with no antisite.", "r²SCAN": -0.3, "PBEsol": -0.15, "RPBE": -0.19}, {"member": "Σ7 (321)[-111] symmetric tilt boundary", "note": "At the boundary its lowest form is Ni on Al and an empty site of Ni, which in r²SCAN is 0.31 eV under the lowest listed one with no antisite. In the perfect crystal its lowest form is Ni on Al and an empty site of Ni, which in r²SCAN is 0.48 eV under the lowest listed one with no antisite.", "r²SCAN": -0.51, "PBEsol": -0.44, "RPBE": -0.38}, {"member": "Σ5 (210)[001] symmetric tilt boundary", "note": "At the boundary its lowest form is Ni on Al and an empty site of Ni, which in r²SCAN is 0.55 eV under the lowest listed one with no antisite. In the perfect crystal its lowest form is Ni on Al and an empty site of Ni, which in r²SCAN is 0.48 eV under the lowest listed one with no antisite.", "r²SCAN": -1.12, "PBEsol": -0.98, "RPBE": -0.84}, {"member": "Σ9 (221)[1-10] symmetric tilt boundary", "note": "At the boundary its lowest form is Ni on Al and an empty site of Ni, which in r²SCAN is 0.12 eV under the lowest listed one with no antisite. In the perfect crystal its lowest form is Ni on Al and an empty site of Ni, which in r²SCAN is 0.48 eV under the lowest listed one with no antisite.", "r²SCAN": -0.6, "PBEsol": -0.5, "RPBE": -0.41}, {"member": "Σ5 (310)[001] symmetric tilt boundary", "note": "At the boundary its lowest form is Ni on Al and an empty site of Ni, which in r²SCAN is 0.39 eV under the lowest listed one with no antisite. In the perfect crystal its lowest form is Ni on Al and an empty site of Ni, which in r²SCAN is 0.48 eV under the lowest listed one with no antisite. For the Al vacancy, at the boundary: in this narrow cell it can travel through its periodic image, by a closed row of displaced atoms or by leaving a part of itself behind, which is no lone defect's route. Such forms, and the hops whose proposed paths do so, were set aside. ", "r²SCAN": -0.83, "PBEsol": -0.76, "RPBE": -0.63}], "agreement": {"margin": 0.05, "all methods": {"on_each_member's_sign": {"agree": 6, "disagree": 0}, "on_each_pair's_order": {"agree": 13, "disagree": 0, "too_close_to_tell": 2}}, "PBEsol against r²SCAN": {"on_each_member's_sign": {"agree": 6, "disagree": 0}, "on_each_pair's_order": {"agree": 14, "disagree": 0, "too_close_to_tell": 1}, "mean_difference": 0.0883, "mean_absolute_difference_as_percent_of_the_mean_size": 14.3, "mean_absolute_difference_in_changes_between_members_as_percent_of_their_mean_size": 17.5}, "RPBE against r²SCAN": {"on_each_member's_sign": {"agree": 6, "disagree": 0}, "on_each_pair's_order": {"agree": 13, "disagree": 0, "too_close_to_tell": 2}, "mean_difference": 0.168, "mean_absolute_difference_as_percent_of_the_mean_size": 27.3, "mean_absolute_difference_in_changes_between_members_as_percent_of_their_mean_size": 21.7}}}, {"quantity": "activation energy of that mover's dilute flux in the easiest direction less the perfect crystal's, in eV (with the segregation energy counted)", "methods_and_checks": ["r²SCAN forms and saddles in the DFT code, from a learned potential's search, with the other methods as single points on those structures, scaled to their own lattices. They're at 0 K, with one defect in a small periodic cell. Each migration barrier counts from the lowest state in its own cell, so a boundary that binds the mover can have a higher one than the crystal and still carry more. A migration barrier leaves out the cost of forming the defect. Antisites weren't sought beside a guest, while one of the host's own defects stands for any small group that was found with that atom less or more. Too few measurements could be compared to pass or fail our migration barriers in conducting compounds. The mean error of r²SCAN was 1.56 eV for 3 loosely measured activation energies of guests in films of TiN (205% of their size, with all of ours too high). Such measurements disagree widely, and a film may have open gaps between its grains. "], "members": [{"member": "Σ3 (112)[1-10] symmetric tilt boundary", "note": "At the boundary its lowest form is Ni on Al and an empty site of Ni, which in r²SCAN is 0.25 eV under the lowest listed one with no antisite. In the perfect crystal its lowest form is Ni on Al and an empty site of Ni, which in r²SCAN is 0.48 eV under the lowest listed one with no antisite.", "r²SCAN": -0.73, "PBEsol": -0.72, "RPBE": -0.57}, {"member": "Σ3 (111)[1-10] symmetric tilt boundary", "note": "At the boundary its lowest form is Ni on Al and an empty site of Ni, which in r²SCAN is 0.53 eV under the lowest listed one with no antisite. In the perfect crystal its lowest form is Ni on Al and an empty site of Ni, which in r²SCAN is 0.48 eV under the lowest listed one with no antisite.", "r²SCAN": -0.51, "PBEsol": -0.33, "RPBE": -0.36}, {"member": "Σ7 (321)[-111] symmetric tilt boundary", "note": "At the boundary its lowest form is Ni on Al and an empty site of Ni, which in r²SCAN is 0.31 eV under the lowest listed one with no antisite. In the perfect crystal its lowest form is Ni on Al and an empty site of Ni, which in r²SCAN is 0.48 eV under the lowest listed one with no antisite.", "r²SCAN": -1.05, "PBEsol": -0.94, "RPBE": -0.86}, {"member": "Σ5 (210)[001] symmetric tilt boundary", "note": "At the boundary its lowest form is Ni on Al and an empty site of Ni, which in r²SCAN is 0.55 eV under the lowest listed one with no antisite. In the perfect crystal its lowest form is Ni on Al and an empty site of Ni, which in r²SCAN is 0.48 eV under the lowest listed one with no antisite.", "r²SCAN": -1.48, "PBEsol": -1.26, "RPBE": -1.17}, {"member": "Σ9 (221)[1-10] symmetric tilt boundary", "note": "At the boundary its lowest form is Ni on Al and an empty site of Ni, which in r²SCAN is 0.12 eV under the lowest listed one with no antisite. In the perfect crystal its lowest form is Ni on Al and an empty site of Ni, which in r²SCAN is 0.48 eV under the lowest listed one with no antisite.", "r²SCAN": -0.9, "PBEsol": -0.78, "RPBE": -0.68}, {"member": "Σ5 (310)[001] symmetric tilt boundary", "note": "At the boundary its lowest form is Ni on Al and an empty site of Ni, which in r²SCAN is 0.39 eV under the lowest listed one with no antisite. In the perfect crystal its lowest form is Ni on Al and an empty site of Ni, which in r²SCAN is 0.48 eV under the lowest listed one with no antisite. For the Al vacancy, at the boundary: in this narrow cell it can travel through its periodic image, by a closed row of displaced atoms or by leaving a part of itself behind, which is no lone defect's route. Such forms, and the hops whose proposed paths do so, were set aside. ", "r²SCAN": -1.65, "PBEsol": -1.55, "RPBE": -1.36}], "agreement": {"margin": 0.05, "all methods": {"on_each_member's_sign": {"agree": 6, "disagree": 0}, "on_each_pair's_order": {"agree": 15, "disagree": 0}}, "PBEsol against r²SCAN": {"on_each_member's_sign": {"agree": 6, "disagree": 0}, "on_each_pair's_order": {"agree": 15, "disagree": 0}, "mean_difference": 0.123, "mean_absolute_difference_as_percent_of_the_mean_size": 11.7, "mean_absolute_difference_in_changes_between_members_as_percent_of_their_mean_size": 16.0}, "RPBE against r²SCAN": {"on_each_member's_sign": {"agree": 6, "disagree": 0}, "on_each_pair's_order": {"agree": 15, "disagree": 0}, "mean_difference": 0.22, "mean_absolute_difference_as_percent_of_the_mean_size": 20.9, "mean_absolute_difference_in_changes_between_members_as_percent_of_their_mean_size": 15.1}}}]}